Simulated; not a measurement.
{"series": "On the (111) face of a bixbyite oxide, a metal atom takes 3 Cl and then 2 CH₃CN", "what_changes": "the compound", "about": "These values are gathered from the members' own records, and the series may have further members that aren't given here. A pair of members is compared in the methods that have both. The methods disagree on it if two put it in opposite orders, each by more than any stated margin, and it's otherwise too close to tell if one is within that margin. Signs are counted likewise. A percentage is null where the mean size is within the margin. Agreement between methods doesn't show that they're right.", "quantities": [{"quantity": "the energy of the whole removal from this site, in eV", "methods_and_checks": ["A model of a step in thermal atomic layer etching. Materials and reagents are varied systematically, so this pair needn't be a known or workable etch. Each value is the energy of its equation's right side less the left, so a large positive one is a very unfavourable step. What isn't in square brackets is a gas. Each gas is the one written molecule, though some would condense or form dimers, as those of Al and Ga do strongly. Plane-wave PAW DFT, with no zero-point terms. Learned potentials proposed the structures, r²SCAN+rVV10 converged them, and any other method is a single point on those. RPBE has no dispersion term, so can put a state that dispersion binds, as it does a large adsorbed molecule, far too high. This sort of step hasn't been checked against measurements on surfaces. With two or more ligands on the atom, one search alone can miss a far lower form. "], "members": [{"member": "In₂O₃", "note": "[surface] + 3 HCl + 2 CH₃CN → [vacancy, 3 H] + InCl₃(CH₃CN)₂. Its own record lists a doubt.", "r²SCAN+rVV10": -2.79, "HSE06-D3(BJ)": -2.82, "rev-vdW-DF2": -2.5, "RPBE": -2.34, "ωB97M-V": -2.76}, {"member": "Y₂O₃", "note": "[surface] + 3 HCl + 2 CH₃CN → [vacancy, 3 H] + YCl₃(CH₃CN)₂.", "r²SCAN+rVV10": -2.48, "HSE06-D3(BJ)": -2.4, "rev-vdW-DF2": -2.22, "RPBE": -2.37, "ωB97M-V": -2.32}], "agreement": {"margin": 0.03, "all methods but RPBE": {"on_each_member's_sign": {"agree": 2, "disagree": 0}, "on_each_pair's_order": {"agree": 1, "disagree": 0}}, "all methods": {"on_each_member's_sign": {"agree": 2, "disagree": 0}, "on_each_pair's_order": {"agree": 0, "disagree": 0, "too_close_to_tell": 1}}, "HSE06-D3(BJ) against r²SCAN+rVV10": {"on_each_member's_sign": {"agree": 2, "disagree": 0}, "on_each_pair's_order": {"agree": 1, "disagree": 0}, "mean_difference": 0.025, "mean_absolute_difference_as_percent_of_the_mean_size": 2.1, "mean_absolute_difference_in_changes_between_members_as_percent_of_their_mean_size": 35.5}, "rev-vdW-DF2 against r²SCAN+rVV10": {"on_each_member's_sign": {"agree": 2, "disagree": 0}, "on_each_pair's_order": {"agree": 1, "disagree": 0}, "mean_difference": 0.275, "mean_absolute_difference_as_percent_of_the_mean_size": 10.4, "mean_absolute_difference_in_changes_between_members_as_percent_of_their_mean_size": 9.7}, "ωB97M-V against r²SCAN+rVV10": {"on_each_member's_sign": {"agree": 2, "disagree": 0}, "on_each_pair's_order": {"agree": 1, "disagree": 0}, "mean_difference": 0.095, "mean_absolute_difference_as_percent_of_the_mean_size": 3.6, "mean_absolute_difference_in_changes_between_members_as_percent_of_their_mean_size": 41.9}, "RPBE against r²SCAN+rVV10": {"on_each_member's_sign": {"agree": 2, "disagree": 0}, "on_each_pair's_order": {"agree": 0, "disagree": 0, "too_close_to_tell": 1}, "mean_difference": 0.28, "mean_absolute_difference_as_percent_of_the_mean_size": 10.6, "mean_absolute_difference_in_changes_between_members_as_percent_of_their_mean_size": 109.7}}}, {"quantity": "the energy of the whole removal from the bulk crystal, in eV", "methods_and_checks": ["A model of a step in thermal atomic layer etching. Materials and reagents are varied systematically, so this pair needn't be a known or workable etch. Each value is the energy of its equation's right side less the left, so a large positive one is a very unfavourable step. What isn't in square brackets is a gas. Each gas is the one written molecule, though some would condense or form dimers, as those of Al and Ga do strongly. Plane-wave PAW DFT, with no zero-point terms. Learned potentials proposed the structures, r²SCAN+rVV10 converged them, and any other method is a single point on those. RPBE has no dispersion term, so can put a state that dispersion binds, as it does a large adsorbed molecule, far too high. This sort of step hasn't been checked against measurements on surfaces. With two or more ligands on the atom, one search alone can miss a far lower form. "], "members": [{"member": "In₂O₃", "note": "[In's share of the crystal] + 3 HCl + 2 CH₃CN → InCl₃(CH₃CN)₂ + 1.5 H₂O. Its own record lists a doubt.", "r²SCAN+rVV10": -1.56, "HSE06-D3(BJ)": -1.68, "rev-vdW-DF2": -1.57, "RPBE": -2.02, "ωB97M-V": -1.58}, {"member": "Y₂O₃", "note": "[Y's share of the crystal] + 3 HCl + 2 CH₃CN → YCl₃(CH₃CN)₂ + 1.5 H₂O.", "r²SCAN+rVV10": -1.07, "HSE06-D3(BJ)": -1.0, "rev-vdW-DF2": -0.98, "RPBE": -1.49, "ωB97M-V": -0.95}], "agreement": {"margin": 0.03, "all methods but RPBE": {"on_each_member's_sign": {"agree": 2, "disagree": 0}, "on_each_pair's_order": {"agree": 1, "disagree": 0}}, "all methods": {"on_each_member's_sign": {"agree": 2, "disagree": 0}, "on_each_pair's_order": {"agree": 1, "disagree": 0}}, "HSE06-D3(BJ) against r²SCAN+rVV10": {"on_each_member's_sign": {"agree": 2, "disagree": 0}, "on_each_pair's_order": {"agree": 1, "disagree": 0}, "mean_difference": -0.025, "mean_absolute_difference_as_percent_of_the_mean_size": 7.2, "mean_absolute_difference_in_changes_between_members_as_percent_of_their_mean_size": 38.8}, "rev-vdW-DF2 against r²SCAN+rVV10": {"on_each_member's_sign": {"agree": 2, "disagree": 0}, "on_each_pair's_order": {"agree": 1, "disagree": 0}, "mean_difference": 0.04, "mean_absolute_difference_as_percent_of_the_mean_size": 3.8, "mean_absolute_difference_in_changes_between_members_as_percent_of_their_mean_size": 20.4}, "ωB97M-V against r²SCAN+rVV10": {"on_each_member's_sign": {"agree": 2, "disagree": 0}, "on_each_pair's_order": {"agree": 1, "disagree": 0}, "mean_difference": 0.05, "mean_absolute_difference_as_percent_of_the_mean_size": 5.3, "mean_absolute_difference_in_changes_between_members_as_percent_of_their_mean_size": 28.6}, "RPBE against r²SCAN+rVV10": {"on_each_member's_sign": {"agree": 2, "disagree": 0}, "on_each_pair's_order": {"agree": 1, "disagree": 0}, "mean_difference": -0.44, "mean_absolute_difference_as_percent_of_the_mean_size": 33.5, "mean_absolute_difference_in_changes_between_members_as_percent_of_their_mean_size": 8.2}}}]}